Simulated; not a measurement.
{"formula": "Sr4HfN4", "space_group": "P-1", "property": "Bader charges", "method": {"name": "r²SCAN, with Bader's analysis of the density", "program": "our DFT code", "known_error": "In our tests on over 100 crystals, our DFT code's and VASP's mean charges of an element differed by 0.01 e in the median, and by about 0.3 e at most, in perchlorates, where our DFT code's match a calculation with all the electrons."}, "notes": ["A Bader charge is not an oxidation state: in a salt it's usually smaller, and in an alloy it also counts how the atoms share the space.", "Our own script averages the atoms' charges, and gives any maximum of the density on a bond between two like atoms of a non-metal or metalloid to those atoms.", "The values leave out spin–orbit coupling.", "The remaining notes are on the crystal's structure and ground state.", "The gap in r²SCAN is typically 20 to 30% too narrow, by our tests."], "structure": {"cell": {"a": 6.469, "b": 6.451, "c": 9.62, "alpha": 79.55, "beta": 71.67, "gamma": 67.51}, "sites": [["Sr", "2i", 0.0176, 0.2711, 0.43], ["Sr", "2i", 0.0856, 0.7627, 0.1751], ["Sr", "2i", 0.2651, 0.2544, 0.0215], ["Sr", "2i", 0.4566, 0.23, 0.6092], ["Hf", "2i", 0.349, 0.7152, 0.7581], ["N", "2i", 0.1425, 0.5173, 0.8051], ["N", "2i", 0.2052, 0.969, 0.6146], ["N", "2i", 0.324, 0.4815, 0.3658], ["N", "2i", 0.3346, 0.8781, 0.9298]], "relaxed_in": "r²SCAN", "starting_structure": "a guess, made by putting other elements into a known structure and scaling its cell"}, "values": {"mean_charges_e": {"Sr": 1.42, "Hf": 2.12, "N": -1.95}, "mean_basin_volumes_Å3": {"Sr": 19.3, "Hf": 13.9, "N": 21.1}}, "ground_state": {"method": "r²SCAN", "program": "our DFT code", "energy_above_hull_meV_per_atom": 0, "magnetic_order": "none"}, "run_times": {"this_property": ["Our DFT code, r²SCAN single point with Bader charges (18 atoms, 120 k-points): 19 s on 16 vCPUs (AMD EPYC)."]}}